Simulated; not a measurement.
{"property": "how strain changes a point defect's energies", "host": "α-Al2O3", "formula": "Al2O3", "defect": "La on a site of Al paired with Zn on a site of Al", "symbol": "La_Al–Zn_Al", "method": "Plane-wave PAW DFT, in a supercell of 190 sites with one k-point away from Γ, Gaussian smearing of 0.01 eV and no symmetry, at 0 K and without vibrations, dispersion or spin–orbit coupling. Each charge starts from its own lowest site, structure and spin, which a search of many sites, rebonded shapes and random moves had found in r²SCAN and HSE06, without strain and with an older build. HSE06 relaxed the atoms to 0.005 eV/Å without strain, and to 0.01 at each strain of the series. DD-r²SCAN and r²SCAN each moved the atoms again, without strain. Each method has its own lattice and elastic constants, and its cutoff's middle is 510 eV in HSE06, 570 eV in DD-r²SCAN and 570 eV in r²SCAN. DD-r²SCAN is a dielectric-dependent global hybrid on r²SCAN, whose 32.2% of exact exchange is the inverse of r²SCAN's optical permittivity. G₀W₀ gives only the slope of the host's gap, on r²SCAN's orbitals and lattice and among 4×4×4 k-points. Each relaxed cell was searched for lower electronic states, with an open shell's net spin held. A strained one starts from the unstrained structure and magnetic order, so another form may come lower under strain. Dipoles come from the stress less the perfect supercell's, averaged over the defect's own symmetry. Charged formation energies have Kumagai and Oba's correction, with r²SCAN's static permittivity and its slope in the strain. Their dipoles take the band edge's own slope, in place of the program's estimated offset.", "known_error": "Against measurements, and as a share of their mean size, HSE06 missed the volumes of 12 dopants in Si, Ge, GaAs and diamond by 20% on average, the pressure shifts of 16 levels in Si, Ge, GaAs and InP by 19%, and the traceless dipoles of 6 defects in Si and diamond by 26%, with every clear sign right. Most of those levels' shifts are largely the band's own. No other host was checked, and so no oxide or nitride.", "definitions": "Strain and stress are positive in tension. The conventional cell's a lies along x and its b in the plane of x and y, and tensors are listed as xx, yy, zz, yz, xz and xy. The elastic dipole is minus the formation energy's slope in the strain, with the atoms' chemical potentials fixed. The relaxation volume is that energy's slope in the pressure, where 1 Å³ is 6.24 meV/GPa. It's the crystal's change of volume at a fixed number of sites. An atom's listed neighbours are only its nearest, and may leave out bonds that are over about a tenth longer. A charged defect's values depend on where its electrons go, and have the Fermi level tied to the valence band's top unless they name the conduction band. Where a strain splits either edge, dipoles and slopes take its mean, while the series takes the highest valence state and the lowest conduction one. Under biaxial strain the crystal is a film on the named plane with a free face, and under uniaxial stress a bar along the named direction with free sides, both by linear elasticity. Slopes are for the printed orientation under each equivalent plane or direction. The series takes at each sign the one that lowers the energy most, as if the defect could turn. Each charge is oriented and turned by itself, so the difference of two charges' printed slopes needn't be a level's. The values hold only for the printed form and its copies under the host's symmetry. Any form on an unlike site or along an unlike bond wasn't strained, though it can lie close in energy and have slopes of the other sign.", "notes": ["By the search it can also take the charge +1, +2 and +3, at which it wasn't strained.", "All the methods share a supercell and k-point that needn't have the host's symmetry. Where an unpaired electron has nearly equal orbitals to choose from, that can pick one or turn the dipole."], "host_crystal": {"space_group": "R-3c", "a_b_c_Å": {"HSE06": [4.753, 4.753, 12.98], "DD-r²SCAN": [4.719, 4.719, 12.89], "r²SCAN": [4.759, 4.759, 12.996]}, "volume_per_atom_Å3": {"HSE06": 8.46, "DD-r²SCAN": 8.29, "r²SCAN": 8.5}, "bulk_modulus_GPa": {"HSE06": 258, "DD-r²SCAN": 277, "r²SCAN": 255}, "elastic_constants_in_HSE06_GPa": {"C11": 500, "C12": 166, "C13": 121, "C14": 21, "C24": -21, "C33": 503, "C44": 150, "C56": 21, "C66": 167}, "band_gap_eV": {"HSE06": 8.17, "DD-r²SCAN": 10.51, "r²SCAN": 7.15}, "gap_under_pressure_meV_per_GPa": {"HSE06": 51.3, "DD-r²SCAN": 50.2, "r²SCAN": 49.6, "G₀W₀": 56.8}, "dipole_to_add_per_unit_charge_for_the_conduction_band_in_HSE06_eV": [17.6, 17.6, 5.3, 0.0, 0.0, 0.0]}, "states": [{"charge": 0, "net_spin_μB": 1, "structure_in_HSE06": {"point_group_within_0.04_Å": "1", "in_words": "One La has 3 O at 2.14 to 2.19 Å, 3 O at 2.46 to 2.53 Å, 4 O at 2.78 to 3.00 Å and 5 Al at 2.96 to 3.09 Å, and lies 0.59 Å from a site of Al, which in the perfect crystal has 6 neighbours at a mean 1.91 Å. One Zn has 4 O at 1.88 to 2.06 Å, and lies 0.32 Å from a site of Al, which in the perfect crystal has 6 neighbours at a mean 1.91 Å. The host's other largest moves are O by 0.64 Å, O by 0.43 Å and O by 0.40 Å. The largest moments, in μB, are 0.51 on O and 0.32 on O.", "nearest_atoms_Å": ["La -0.02 -1.32 -0.95", "Zn 0.02 1.32 0.95", "O 0.81 2.93 1.50", "O 1.02 -0.25 1.42", "O -1.82 1.19 1.57", "O -1.00 0.61 -0.69", "O 2.09 -1.56 -0.67", "O -1.10 -3.17 -0.68", "O 1.51 1.25 -0.78", "O -0.75 2.73 -0.86", "O 0.73 -0.08 -2.94", "O -1.52 -1.47 -2.91", "O 0.81 -2.73 -2.89", "O -1.58 -1.33 1.35", "Al 2.51 -0.01 0.17", "Al -2.51 0.04 0.23", "O 0.74 -2.92 1.39", "Al 0.03 1.41 -2.09", "Al -2.40 -2.85 -2.06", "Al 2.44 -2.83 -2.06"]}, "Bader_charges_and_volumes_in_HSE06": "La +2.12 e and 14.7 Å³; Zn +1.37 e and 8.2 Å³; the perfect host's Al +2.59 e and 3.1 Å³; the perfect host's O -1.72 e and 12.0 Å³", "elastic_dipole_eV": {"HSE06": [45.2, 36.7, 26.5, -1.2, 0.0, -0.9], "DD-r²SCAN": [48.7, 39.4, 28.6, -1.0, 0.3, -0.8], "r²SCAN": [44.4, 37.2, 25.4, -1.3, -0.3, -0.9]}, "relaxation_volume_Å3": {"HSE06": 22.2, "DD-r²SCAN": 22.3, "r²SCAN": 22.2}, "slopes_of_the_formation_energy": {"meV_per_%_of_biaxial_strain": {"(0 0 1)": {"HSE06": -691, "DD-r²SCAN": -744, "r²SCAN": -695}}, "meV_per_%_of_strain_under_uniaxial_stress": {"[1 0 0]": {"HSE06": -299, "DD-r²SCAN": -324, "r²SCAN": -294}, "[0 1 0]": {"HSE06": -224, "DD-r²SCAN": -241, "r²SCAN": -231}, "[1 1 0]": {"HSE06": -203, "DD-r²SCAN": -222, "r²SCAN": -211}}}}, {"charge": -1, "net_spin_μB": 0, "structure_in_HSE06": {"point_group_within_0.1_Å": "1", "in_words": "One La has 3 O at 2.12 to 2.15 Å, 3 O at 2.47 to 2.51 Å, 3 O at 2.82 to 2.89 Å and 3 Al at 2.99 to 3.05 Å, and lies 0.58 Å from a site of Al, which in the perfect crystal has 6 neighbours at a mean 1.91 Å. One Zn has 6 O at 1.91 to 2.27 Å, and lies 0.18 Å from a site of Al, which in the perfect crystal has 6 neighbours at a mean 1.91 Å. The host's other largest moves are O by 0.51 Å, O by 0.48 Å and O by 0.44 Å.", "nearest_atoms_Å": ["La 0.02 -1.37 -0.88", "Zn -0.02 1.37 0.88", "O 0.82 2.94 1.58", "O -1.81 1.21 1.63", "O 1.02 -0.21 1.50", "O -1.03 0.45 -0.68", "O 2.14 -1.54 -0.60", "O -1.11 -3.19 -0.60", "O 1.53 1.26 -0.70", "O -0.70 2.79 -0.76", "O 0.73 -0.06 -2.85", "O -1.52 -1.48 -2.85", "O 0.83 -2.72 -2.83", "Al -0.01 1.43 -1.92", "O -1.58 -1.33 1.45", "O 0.75 -2.90 1.46", "Al -2.40 -2.84 -1.98", "Al 2.46 -2.81 -1.98"]}, "Bader_charges_and_volumes_in_HSE06": "La +2.09 e and 14.7 Å³; Zn +1.38 e and 8.1 Å³", "elastic_dipole_eV": {"HSE06": [48.6, 45.0, 19.0, -1.9, -0.1, -0.7], "DD-r²SCAN": [51.8, 48.0, 20.3, -2.0, -0.1, -0.7], "r²SCAN": [48.6, 44.8, 18.6, -2.0, 0.0, -0.7]}, "relaxation_volume_Å3": {"HSE06": 22.9, "DD-r²SCAN": 22.8, "r²SCAN": 23.0}, "relaxation_volume_with_the_Fermi_level_at_the_conduction_band_Å3": {"HSE06": 14.7, "DD-r²SCAN": 14.8, "r²SCAN": 15.1}, "slopes_of_the_formation_energy": {"meV_per_%_of_biaxial_strain": {"(0 0 1)": {"HSE06": -845, "DD-r²SCAN": -900, "r²SCAN": -845}}, "meV_per_%_of_strain_under_uniaxial_stress": {"[1 0 0]": {"HSE06": -323, "DD-r²SCAN": -346, "r²SCAN": -327}, "[0 1 0]": {"HSE06": -290, "DD-r²SCAN": -311, "r²SCAN": -292}, "[1 1 0]": {"HSE06": -275, "DD-r²SCAN": -295, "r²SCAN": -276}}}}], "levels": [{"transition": "(0/-1)", "above_the_valence_band_eV": {"HSE06": 1.67, "DD-r²SCAN": 2.65, "r²SCAN": 1.09}, "growth_of_its_distance_from_the_valence_band_meV_per_GPa": {"HSE06": 4, "DD-r²SCAN": 3, "r²SCAN": 5}, "growth_of_its_distance_from_the_conduction_band_meV_per_GPa": {"HSE06": 47, "DD-r²SCAN": 47, "r²SCAN": 44}}], "agreement_of_the_methods": "Each of the defect's volumes and slopes has 3 methods. Of the 13 that aren't close to zero, they agree on every sign, and their range is a median 7% of the largest size. They agree on the order of the charges' volumes.", "series_in_HSE06": {"hydrostatic_pressure": {"volume_change_%": [-1.5, 0.0, 1.5], "pressure_GPa": [3.99, 0.0, -3.74], "band_gap_eV": [8.369, 8.17, 7.973], "charge_0": {"change_in_formation_energy_meV": [542, 0, -531], "mean_distance_from_La_to_its_3_nearest_O_Å": [2.151, 2.16, 2.17], "mean_distance_from_Zn_to_its_4_nearest_O_Å": [1.94, 1.949, 1.957]}, "charge_-1": {"change_in_formation_energy_meV": [558, 0, -548], "mean_distance_from_La_to_its_3_nearest_O_Å": [2.132, 2.14, 2.149], "mean_distance_from_Zn_to_its_4_nearest_O_Å": [1.972, 1.98, 1.988]}, "(0/-1)_above_the_valence_band_eV": [1.691, 1.675, 1.658]}, "biaxial_strain_on_(0 0 1)": {"strain_%": [-2.0, -1.0, 0.0, 1.0, 2.0], "stress_GPa": [-13.01, -6.29, 0.0, 5.88, 11.37], "volume_change_per_unit_strain": 1.52, "band_gap_eV": [8.594, 8.408, 8.17, 7.843, 7.519], "rise_of_the_valence_top_beyond_its_mean_slope_meV": [222, 88, 0, -2, -6], "charge_0": {"change_in_formation_energy_meV": [1420, 700, 0, -682, -1348], "mean_distance_from_La_to_its_3_nearest_O_Å": [2.134, 2.147, 2.16, 2.174, 2.188], "mean_distance_from_Zn_to_its_4_nearest_O_Å": [1.925, 1.937, 1.949, 1.961, 1.973]}, "charge_-1": {"change_in_formation_energy_meV": [1510, 767, 0, -831, -1637], "mean_distance_from_La_to_its_3_nearest_O_Å": [2.115, 2.127, 2.14, 2.153, 2.166], "mean_distance_from_Zn_to_its_4_nearest_O_Å": [1.957, 1.968, 1.98, 1.992, 2.004]}, "(0/-1)_above_the_valence_band_eV": [1.765, 1.742, 1.675, 1.526, 1.386]}, "uniaxial_stress_along_[1 0 0]_unless_another_is_named": {"strain_%": [-1.0, 0.0, 1.0], "stress_GPa": [-4.3, 0.0, 4.23], "volume_change_per_unit_strain": 0.53, "band_gap_eV": [8.242, 8.17, 8.053], "rise_of_the_valence_top_beyond_its_mean_slope_meV": [40, 0, 0], "charge_0": {"direction": ["[1 1 0]", null, "[1 0 0]"], "change_in_formation_energy_meV": [202, 0, -299], "mean_distance_from_La_to_its_3_nearest_O_Å": [2.157, 2.16, 2.166], "mean_distance_from_Zn_to_its_4_nearest_O_Å": [1.944, 1.949, 1.951]}, "charge_-1": {"direction": ["[1 1 0]", null, "[1 0 0]"], "change_in_formation_energy_meV": [234, 0, -322], "mean_distance_from_La_to_its_3_nearest_O_Å": [2.137, 2.14, 2.145], "mean_distance_from_Zn_to_its_4_nearest_O_Å": [1.974, 1.98, 1.982]}, "(0/-1)_above_the_valence_band_eV": [1.707, 1.675, 1.651]}}, "run_times": ["HSE06 relaxation and search for lower states of the perfect supercell, in the DFT code (190 atoms): 35 s on one H200.", "HSE06 relaxation and search for lower states, in the DFT code, 2 runs (190 atoms): 29 to 31 s each on one H100.", "HSE06 relaxations and searches for lower states under strain of the perfect supercell, in the DFT code (190 atoms): 43 s on one H100.", "HSE06 relaxations and searches for lower states under strain of the perfect supercell, in the DFT code, 3 runs (190 atoms): 38 to 74 s each on one H200.", "HSE06 relaxations and searches for lower states under strain, in the DFT code, 2 runs (190 atoms): 156 to 197 s each on one H100.", "DD-r²SCAN relaxation and search for lower states of the perfect supercell, in the DFT code (190 atoms): 36 s on one H200.", "DD-r²SCAN relaxation and search for lower states, in the DFT code, 2 runs (190 atoms): 34 to 58 s each on one H100.", "r²SCAN relaxation and search for lower states of the perfect supercell, in the DFT code (190 atoms): 118 s on 8 vCPUs (AMD EPYC).", "r²SCAN relaxation and search for lower states, in the DFT code, 2 runs (190 atoms): 169 to 408 s each on 8 vCPUs (AMD EPYC 9755)."]}